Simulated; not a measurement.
{"material": "P-4m2 HgCdTe₂(100) [zincblende (110)] on I-42d CuInSe₂(110)", "family": "junctions of semiconductors and insulators", "design": {"substrate": "CuInSe2", "film": "HgCdTe2", "fit": 1}, "method": "One abrupt interface between two stoichiometric slabs in vacuum, at 0 K, with the film strained to the substrate. Indices are on the axes of each space group's standard setting. Each crystal was relaxed beforehand in r²SCAN+rVV10 in VASP. The learned potential PET-MAD ranked its faces and endings, and with D3 chose the arrangement, and but for magnetic metals and some other magnets set the film's thinning and inner displacements and each slab's far face, which DFT holds as they are. r²SCAN+rVV10 in our DFT code (PAW, 480 eV, dipole correction) relaxed up to 6 Å on each side of the interface, and the same atoms of each slab alone, for up to three pairs of endings. The values are those of the pair with the highest work of separation less the cost of its two cuts, which is the potential's less what the bare slabs gain in DFT. Band edges are those of the unstrained bulk crystals in HSE06, plus any spin–orbit shift from r²SCAN in VASP, lined up by the atoms' potentials in each slab's middle, and followed to the interface along any field there.", "check_against_measurements": {"summary": "The valence offsets were compared with published measurements on 103 pairs, whatever face was measured, and the conduction offsets on 40, many of them derived from measured gaps. They were 0.91 and 0.93 eV off (root mean square). Half of the valence offsets were within 0.38 eV, but 19 missed by over 1 eV, and the worst by 3.9 eV. Sorted afterwards, those with a face that is said to be made neutral by a partly filled plane, or with a warning of a field, did no better than predicting no change, and those with a gap of over 6 eV were about 1.2 eV off. The work and the dipole are unchecked. About a fifth of the library was added after this comparison: most of its magnets, ordered alloys and semimetals, every crystal of over 24 atoms, and those with Pr, Nd or a noble gas.", "properties": {"valence offset": {"bar": "missed, with a mean error in a change of 0.92 eV, against a bar of 0.35 and 1.76 for predicting no change", "least_change_taken_as_resolved": "0.95 eV"}, "conduction offset": {"bar": "missed, with a mean error in a change of 0.70 eV, against a bar of 0.35 and 1.42 for predicting no change", "least_change_taken_as_resolved": "0.95 eV"}}}, "known_limit": "Our DFT code often warns that a k-mesh, which is shifted off Γ, lacks the crystal's symmetry. For 107 bulk crystals with that warning, the HSE06 gaps were within 0.1 eV of VASP's. Its effect on the slabs is untested.", "warnings": ["Spin–orbit coupling may close or invert HgCdTe₂'s gap, which these edges don't allow for, so they may be out by a few tenths of an eV.", "Under this face, HgCdTe₂'s ordered cell has planes with unlike shares of Hg and Cd, where a random alloy's are alike. So its bare levels and the values belong to this ordering and ending, and needn't be the alloy's.", "HgCdTe₂ is a small ordered cell, which stands for a crystal whose mixed atoms are usually disordered. Its gap and band edges may differ from a random one's by a few tenths of an eV.", "Nothing tests how far the two crystals would react in time, or whether this interface could be grown. Other faces, endings or oxygen contents can give very different values."], "caution": "Some of these results are doubtful; see the notes after them.", "substrate": {"formula": "CuInSe2", "space_group": "I-42d", "lattice_lengths_A": [5.786, 5.786, 11.613], "face": "(110)", "cells_in_the_ending": 1, "outer_planes_before_relaxing": "CuInSe₂, CuInSe₂ at 2.2 Å", "on_the_relaxed_bare_face": "each element's outermost atom lies at a depth of 0.0 Å for Se, 0.8 Å for In and 0.9 Å for Cu", "hse06_gap_eV": 0.74, "r2scan_rvv10_gap_without_spin_orbit_coupling_eV": 0.03, "spin_orbit_coupling_included": true, "bare_ionisation_energy_eV": 5.54, "bare_electron_affinity_eV": 4.8}, "film": {"formula": "HgCdTe2", "space_group": "P-4m2", "lattice_lengths_A": [4.609, 4.609, 6.555], "face": "(100)", "cells_in_the_ending": 1, "outer_planes_before_relaxing": "CdTe, HgTe at 2.3 Å", "on_the_relaxed_bare_face": "each element's outermost atom lies at a depth of 0.0 Å for Te, 0.8 Å for Cd and 2.3 Å for Hg", "note": "The lattice lengths are the unstrained crystal's, and the bare levels the strained film's.", "hse06_gap_eV": 0.43, "r2scan_rvv10_gap_without_spin_orbit_coupling_eV": 0.29, "spin_orbit_coupling_included": true, "bare_ionisation_energy_eV": 5.13, "bare_electron_affinity_eV": 4.7}, "fit": "3 cells of HgCdTe₂(100) on 2 of CuInSe₂(110), with [011] along [1-10], in 95.0 Å² and 148 atoms; the film is strained by +2.8% and +2.0% in the plane and −2.1% along its normal", "values": {"valence_offset_eV": -0.02, "conduction_offset_eV": -0.33, "work_of_separation_J_per_m2": 0.35, "shortest_distance_across_A": 2.74, "interface_dipole_eV": -0.43, "alignment": "between types I and II, as the two valence edges are nearly level"}, "standard_errors": {"valence_offset_eV": 0.2, "conduction_offset_eV": 0.2, "interface_dipole_eV": 0.2}, "definitions": {"valence_offset_eV": "The film's valence edge less the substrate's.", "conduction_offset_eV": "The film's conduction edge less the substrate's.", "work_of_separation_J_per_m2": "The energy to part the interface into two relaxed slabs, with the film still strained.", "shortest_distance_across_A": "The shortest distance between an atom of the substrate and one of the film.", "interface_dipole_eV": "How far joining raises the film's levels against the substrate's, from where a common vacuum level puts them.", "standard_errors": "Rough allowances for tied endings, a field in a slab, charge in r²SCAN's bands or a semimetal's gap on the k-mesh. They aren't statistical, and leave out the method's own error."}, "search": ["the learned potential PET-MAD, with D3's dispersion, relaxed 64 placings of 2 pairs of endings, and has a work of separation of 0.39 J/m² for this one", "CuInSe₂ ends, before relaxing and in one cell of its face, in CuInSe₂, CuInSe₂ at 2.2 Å", "HgCdTe₂ ends, before relaxing and in one cell of its face, in CdTe, HgTe at 2.3 Å", "HgCdTe₂'s indices are on its ordered cell's axes, and its (100) is the (110) face of its parent zincblende"], "other_endings": ["in the same DFT with HgCdTe₂ ending in HgTe, CdTe at 2.3 Å, which ranks 0.12 J/m² behind: valence offset −0.21 eV, conduction offset −0.52 eV, dipole −0.52 eV and work of separation 0.23 J/m², with a bare ionisation energy of 5.23 eV for HgCdTe₂ and Hg–Cu nearest across (its joined cell's furthest atom, of Hg, moved 0.86 Å; less sure, for charge in r²SCAN's own bands)"], "bonding": "shortest distance across 2.74 Å (Cd–Se, the film's atom first); contacts within 1.17 times their covalent radii and 0.7 Å of both atoms' shortest: Cd–Se 3.2 per nm² at 2.74–2.97 Å, Cd–Cu 1.1 per nm² at 2.84 Å, Te–In 2.1 per nm² at 2.88–2.90 Å", "structure": {"cell_A": [[4.713, 6.689, 0.0], [-9.493, 6.689, 0.0], [0.0, 0.0, 57.6]], "symbols": "Se Cu In Se Se Cu In Se Se Cu In Se Se Cu In Se Se Cu In Se Se Cu In Se Se Cu In Se Se Cu In Se Se Cu In Se Se Cu In Se Se Cu In Se Se Cu In Se Se Cu In Se Se Cu In Se Se Cu In Se Se Cu In Se Se Cu In Se Se Cu In Se Se Cu In Se Se Cu In Se Se Cu In Se Se Cu In Se Hg Te Cd Te Hg Te Cd Te Hg Te Cd Te Hg Te Cd Te Hg Te Cd Te Hg Te Cd Te Hg Te Cd Te Hg Te Cd Te Hg Te Cd Te Hg Te Cd Te Hg Te Cd Te Hg Te Cd Te Hg Te Cd Te Hg Te Cd Te Hg Te Cd Te", "substrate_atoms": 88, "positions_from_the_learned_potential_A": [[-4.78, 10.77, 7.11], [-6.83, 9.76, 7.83], [-1.91, 6.52, 7.82], [-6.94, 7.62, 6.94], [1.19, 4.34, 9.16], [-6.18, 6.82, 9.05], [-3.58, 9.95, 9.26], [-3.76, 7.38, 9.39], [-7.21, 7.45, 11.16], [4.7, 6.68, 11.26], [2.36, 3.38, 11.28], [-4.69, 10.96, 11.42], [-3.51, 7.63, 13.21], [-1.2, 3.34, 13.33], [-5.94, 6.69, 13.33], [1.1, 4.08, 13.45], [-4.84, 10.77, 15.25], [2.36, 3.34, 15.37], [0.0, 0.0, 15.37], [-7.06, 7.63, 15.5], [1.24, 4.28, 17.3], [-5.94, 6.69, 17.42], [-3.59, 10.03, 17.42], [-3.65, 7.42, 17.54], [-7.2, 7.42, 19.34], [0.0, 0.0, 19.47], [2.36, 3.34, 19.47], [-4.7, 10.97, 19.59], [-3.51, 7.63, 21.39], [-1.2, 3.34, 21.51], [-5.94, 6.69, 21.51], [1.1, 4.08, 21.64], [-4.97, 10.81, 23.3], [2.25, 3.34, 23.65], [4.68, 6.7, 23.57], [-7.1, 7.62, 23.71], [1.26, 4.28, 25.64], [-6.25, 6.69, 25.79], [-3.48, 10.02, 25.26], [-3.8, 7.48, 25.57], [-7.0, 7.52, 27.92], [-8.93, 6.56, 27.02], [-6.89, 10.11, 27.77], [-4.41, 10.9, 27.47], [-2.39, 4.08, 7.11], [0.28, 9.76, 7.83], [-9.01, 6.52, 7.82], [0.16, 7.62, 6.94], [-5.91, 4.34, 9.16], [0.92, 6.82, 9.05], [-1.19, 3.27, 9.26], [3.34, 7.38, 9.39], [-0.11, 7.45, 11.16], [-2.4, 6.68, 11.26], [-4.74, 3.38, 11.28], [-2.3, 4.27, 11.42], [-1.12, 0.94, 13.21], [-3.59, 10.03, 13.33], [1.16, 6.69, 13.33], [-1.29, 10.77, 13.45], [-2.45, 4.08, 15.25], [-0.03, 10.03, 15.37], [-2.39, 6.69, 15.37], [0.05, 7.63, 15.5], [-5.86, 4.28, 17.3], [1.16, 6.69, 17.42], [-1.2, 3.34, 17.42], [3.46, 7.42, 17.54], [-0.1, 7.42, 19.34], [-2.39, 6.69, 19.47], [-0.03, 10.03, 19.47], [-2.31, 4.28, 19.59], [-1.12, 0.94, 21.39], [-3.59, 10.03, 21.51], [1.16, 6.69, 21.51], [-1.29, 10.77, 21.64], [-2.42, 4.04, 23.39], [0.0, 9.99, 23.53], [-2.39, 6.63, 23.55], [0.04, 7.59, 23.72], [-5.83, 4.32, 25.41], [1.04, 6.68, 25.75], [-1.17, 3.31, 25.58], [3.43, 7.4, 25.76], [-0.03, 7.45, 27.77], [-2.07, 6.72, 26.94], [-0.22, 10.05, 27.68], [-2.55, 4.45, 27.41], [-1.47, 2.31, 49.9], [0.87, 7.72, 50.66], [0.87, 6.16, 48.3], [-1.49, 4.55, 48.23], [-1.47, 2.76, 45.99], [0.87, 7.83, 45.98], [0.85, 6.11, 43.73], [-1.52, 4.5, 43.73], [-1.47, 2.76, 41.47], [0.87, 7.83, 41.47], [0.85, 6.11, 39.21], [-1.52, 4.5, 39.21], [-1.47, 2.76, 36.96], [0.87, 7.83, 36.96], [0.85, 6.11, 34.7], [-1.52, 4.5, 34.7], [-1.26, 2.65, 32.6], [0.91, 7.89, 32.5], [0.5, 6.34, 30.23], [-1.38, 4.27, 30.36], [-6.23, 9.0, 49.9], [-8.6, 7.72, 50.66], [-8.6, 6.16, 48.3], [-6.25, 11.24, 48.23], [-6.23, 9.45, 45.99], [-8.6, 7.83, 45.98], [-8.62, 6.11, 43.73], [-6.28, 11.19, 43.73], [-6.23, 9.45, 41.47], [-8.6, 7.83, 41.47], [-8.62, 6.11, 39.21], [-6.28, 11.19, 39.21], [-6.23, 9.45, 36.96], [-8.6, 7.83, 36.96], [-8.62, 6.11, 34.7], [-6.28, 11.19, 34.7], [-6.46, 9.51, 32.41], [-8.55, 7.59, 32.25], [-3.8, 12.67, 29.83], [2.93, 4.77, 30.26], [-1.49, 9.0, 49.9], [-3.87, 7.72, 50.66], [-3.86, 6.16, 48.3], [-6.23, 4.55, 48.23], [-1.49, 9.45, 45.99], [-3.87, 7.83, 45.98], [-3.89, 6.11, 43.73], [-6.26, 4.5, 43.73], [-1.49, 9.45, 41.47], [-3.87, 7.83, 41.47], [-3.89, 6.11, 39.21], [-6.26, 4.5, 39.21], [-1.49, 9.45, 36.96], [-3.87, 7.83, 36.96], [-3.89, 6.11, 34.7], [-6.26, 4.5, 34.7], [-1.5, 9.34, 32.54], [-3.96, 7.93, 32.44], [-3.69, 5.69, 30.85], [-6.06, 4.36, 30.1]], "relaxed_positions_A": [[-4.78, 10.77, 7.11], [-6.83, 9.76, 7.83], [-1.91, 6.52, 7.82], [-6.94, 7.62, 6.94], [1.19, 4.34, 9.16], [-6.18, 6.82, 9.05], [-3.58, 9.95, 9.26], [-3.76, 7.38, 9.39], [-7.21, 7.45, 11.16], [4.7, 6.68, 11.26], [2.36, 3.38, 11.28], [-4.69, 10.96, 11.42], [-3.51, 7.63, 13.21], [-1.2, 3.34, 13.33], [-5.94, 6.69, 13.33], [1.1, 4.08, 13.45], [-4.84, 10.77, 15.25], [2.36, 3.34, 15.37], [0.0, 0.0, 15.37], [-7.06, 7.63, 15.5], [1.24, 4.28, 17.3], [-5.94, 6.69, 17.42], [-3.59, 10.03, 17.42], [-3.65, 7.42, 17.54], [-7.2, 7.42, 19.34], [0.0, 0.0, 19.47], [2.36, 3.34, 19.47], [-4.7, 10.97, 19.59], [-3.51, 7.63, 21.39], [-1.2, 3.34, 21.51], [-5.94, 6.69, 21.51], [1.1, 4.08, 21.64], [-4.98, 10.81, 23.3], [2.25, 3.35, 23.65], [4.68, 6.71, 23.57], [-7.1, 7.63, 23.71], [1.25, 4.28, 25.65], [-6.23, 6.69, 25.79], [-3.51, 10.01, 25.25], [-3.81, 7.47, 25.58], [-6.97, 7.51, 27.94], [-8.91, 6.56, 27.04], [-6.9, 10.11, 27.77], [-4.42, 10.9, 27.48], [-2.39, 4.08, 7.11], [0.28, 9.76, 7.83], [-9.01, 6.52, 7.82], [0.16, 7.62, 6.94], [-5.91, 4.34, 9.16], [0.92, 6.82, 9.05], [-1.19, 3.27, 9.26], [3.34, 7.38, 9.39], [-0.11, 7.45, 11.16], [-2.4, 6.68, 11.26], [-4.74, 3.38, 11.28], [-2.3, 4.27, 11.42], [-1.12, 0.94, 13.21], [-3.59, 10.03, 13.33], [1.16, 6.69, 13.33], [-1.29, 10.77, 13.45], [-2.45, 4.08, 15.25], [-0.03, 10.03, 15.37], [-2.39, 6.69, 15.37], [0.05, 7.63, 15.5], [-5.86, 4.28, 17.3], [1.16, 6.69, 17.42], [-1.2, 3.34, 17.42], [3.46, 7.42, 17.54], [-0.1, 7.42, 19.34], [-2.39, 6.69, 19.47], [-0.03, 10.03, 19.47], [-2.31, 4.28, 19.59], [-1.12, 0.94, 21.39], [-3.59, 10.03, 21.51], [1.16, 6.69, 21.51], [-1.29, 10.77, 21.64], [-2.43, 4.03, 23.38], [0.0, 10.0, 23.53], [-2.4, 6.63, 23.54], [0.04, 7.59, 23.73], [-5.86, 4.32, 25.4], [1.07, 6.69, 25.75], [-1.19, 3.32, 25.58], [3.45, 7.4, 25.78], [-0.03, 7.43, 27.78], [-2.08, 6.74, 26.96], [-0.21, 10.02, 27.65], [-2.6, 4.46, 27.37], [-1.47, 2.31, 49.91], [0.87, 7.72, 50.66], [0.88, 6.16, 48.31], [-1.49, 4.55, 48.24], [-1.47, 2.76, 45.99], [0.87, 7.83, 45.99], [0.85, 6.11, 43.73], [-1.52, 4.5, 43.73], [-1.47, 2.76, 41.48], [0.87, 7.83, 41.48], [0.85, 6.11, 39.22], [-1.52, 4.5, 39.22], [-1.47, 2.76, 36.96], [0.87, 7.83, 36.96], [0.85, 6.11, 34.71], [-1.52, 4.5, 34.71], [-1.2, 2.67, 32.58], [0.93, 7.92, 32.54], [0.48, 6.37, 30.25], [-1.32, 4.25, 30.36], [-6.22, 9.0, 49.91], [-8.6, 7.72, 50.66], [-8.59, 6.16, 48.31], [-6.25, 11.24, 48.24], [-6.23, 9.45, 45.99], [-8.6, 7.83, 45.99], [-8.62, 6.11, 43.73], [-6.27, 11.19, 43.73], [-6.23, 9.45, 41.48], [-8.6, 7.83, 41.48], [-8.62, 6.11, 39.22], [-6.27, 11.19, 39.22], [-6.23, 9.45, 36.96], [-8.6, 7.83, 36.96], [-8.62, 6.11, 34.71], [-6.27, 11.19, 34.71], [-6.46, 9.52, 32.39], [-8.52, 7.58, 32.27], [-3.81, 12.65, 29.79], [2.94, 4.8, 30.28], [-1.49, 9.0, 49.91], [-3.87, 7.72, 50.66], [-3.86, 6.16, 48.31], [-6.22, 4.55, 48.24], [-1.49, 9.45, 45.99], [-3.86, 7.83, 45.99], [-3.88, 6.11, 43.73], [-6.25, 4.5, 43.73], [-1.49, 9.45, 41.48], [-3.86, 7.83, 41.48], [-3.88, 6.11, 39.22], [-6.25, 4.5, 39.22], [-1.49, 9.45, 36.96], [-3.86, 7.83, 36.96], [-3.88, 6.11, 34.71], [-6.25, 4.5, 34.71], [-1.49, 9.34, 32.51], [-3.95, 7.91, 32.44], [-3.65, 5.63, 30.84], [-6.07, 4.35, 30.11]], "largest_force_eV_per_A": 0.068}, "notes_on_the_results": {"warnings": ["r²SCAN all but closes CuInSe₂'s gap, so its edges are less sure.", "In r²SCAN's narrower gaps the two crystals' bands overlap, so charge that passes between them may make the offsets too small."]}, "run_times": ["structure search with the learned potential PET-MAD and D3 (148 atoms): 328 s on 16 vCPUs (AMD EPYC).", "r²SCAN+rVV10 potentials and edges of a bulk crystal in our DFT code, 2 runs (4 to 8 atoms): 4 to 10 s each on 16 vCPUs (AMD EPYC).", "HSE06 band edges of a bulk crystal in our DFT code, 2 runs (4 to 8 atoms): 8 to 13 s each on 16 vCPUs (AMD EPYC).", "r²SCAN+rVV10 relaxation of a slab in our DFT code, 5 runs (60 to 148 atoms): 81 to 535 s each on 16 vCPUs (AMD EPYC, Intel Xeon).", "r²SCAN+rVV10 single point of a slab in our DFT code, 5 runs (60 to 148 atoms): 66 to 397 s each on 16 vCPUs (AMD EPYC)."]}